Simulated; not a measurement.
{"reaction": "WH3Br2 + BH3 → WH4Br + BH2Br", "what": "Exchange of ligands in the gas: Br on W changes places with H on the B of BH3.", "about": "One reaction of two uncharged molecules in the gas. The first is a precursor for atomic layer or chemical vapour deposition, a fragment of one or the product of its earlier exchanges, and the other a co-reactant, etchant, by-product or radical that it may meet. Such reactions run where doses overlap, and are only analogues of those on a surface. The reaction was listed by rule, so the same pair may react faster in another way, and its molecules may never have been made. Each is taken as a monomer, though some, such as BH3 and many of Al's, dimerise. Formulas show which atoms are joined, and no multiple bonds.", "method": {"program": "PySCF 2.15.1, in Gaussian basis sets with density fitting. Elements beyond Kr have scalar-relativistic core potentials, and lighter ones no relativity.", "search": "The learned potential OrbMol-v2 searched each molecule's shapes, conformers and spins. It sought the path from random guesses with the bonds half made, and by drawing the free molecules together, and followed each saddle down on both sides. Isomers of one complex are taken to interconvert freely.", "structures": "The lowest few forms of each molecule and the lowest path's saddles were relaxed in ωB97X-D3(BJ), in def2-TZVP with def2-SVP on C and H. So were that path's intermediates, and the reactants' complex and the deepest one where the potential binds them by over 34 kJ/mol, in one whole spin. That functional also gave the harmonic vibrations (by finite differences), the dipoles, the Mayer bond orders and the Hirshfeld charges, whose free atoms are spherical, spin-restricted Hartree–Fock ones. A structure that is marked as repeated is ωB97X-V's instead, as are its vibrations.", "energies": "Single points on those structures in def2-TZVPD, with no counterpoise correction. ωB97M-V is the main method, and each molecule has the spin that is lowest in it. Open shells are unrestricted, and so is a singlet saddle, pair's complex or molecule with a partly filled d shell, where ωB97X-D3(BJ) finds that lower. Those states were tested for stability only in that functional, from which the others start. The d⁰ molecules of Cr, Ru and Os were tested too, unless a doubt says otherwise, but are taken as open shells only where all four functionals prefer that by 8 kJ/mol or more, since exact exchange favours it. Other singlet molecules are restricted and untested. r²SCAN has no exact exchange, and usually puts barriers too low. Spin–orbit coupling is left out, but for the levels of free O, OH and halogen atoms, which are from separate first-order PBE0 runs in our DFT code.", "CCSD(T)": "On restricted Hartree–Fock orbitals with a frozen core, in def2-TZVPP, plus MP2's change on going to def2-QZVPP. It isn't extrapolated to a complete basis. Transition metals' outer s and p shells, and the d shells of Ga to Br and In to I, are correlated in these valence bases with no counterpoise correction, which overbinds their saddles and complexes (by up to 26 kJ/mol, or 39%, in a few tests in MP2).", "thermal_terms": "Ideal gases at 1 bar, of rigid rotors with unscaled harmonic vibrations, each in one conformer. The entropy of modes under about 100 cm⁻¹ is damped by Grimme's formula. All the methods share these terms.", "rates": "Transition-state theory from the free reactants over each saddle, with Eckart's tunnelling. That is in series with their meeting, as hard spheres 5 Å across, and with the products' parting, by detailed balance with such a meeting (or for a single product, with its falling apart at kT/h). They're forward rates, in the limit of high pressure, with any complex in a steady state. An error of 10 kJ/mol changes one eightfold at 300 °C. The shared entropies' error can be tenfold too, and isn't in the spread."}, "known_errors": ["Against measurements on small molecules, ωB97M-V missed three of our five marks. Its reaction enthalpies are off by 7 kJ/mol on average (8%) in 27 cases with no transition metal, which passed, and by 20 (24%) in 14 with one, which missed. Its 16 rates of abstraction are off threefold on average, which passed. Its 12 other rates are off twentyfold, and their changes between like cases by 106%, which missed. The worst are its only two of transition metals: Ti(NMe2)4 with NH3 is ten million times too slow, for no known reason, and Fe(CO)4 with H2, which changes spin, 20,000 times too fast. Its 20 activation energies are off by 7 kJ/mol (42%), which missed. In that order CCSD(T), which lacks that Ti case, is off by 6%, 16%, elevenfold, eightfold and 21%. Four more cases have no calculated rate. Nearly all the rates are of silanes and germanes, and none is of Mo, W, Ru, Rh or Ir, nor of an exchange between centres, a silylation, an addition to an oxo or a transfer of O.", "In 47 random cases with a rate, most of them small, a separate search from other random starts gave one over ten times higher in 1 (2%), by 300,000 times, and over ten times lower in 2.", "DFT refines only the potential's lowest saddle for a stage, unless that fails. "], "molecules": {"WH3Br2": {"spin": "doublet", "reacting_bonds": ["W–Br 2.37 Å, order 1.20"], "charges_e": ["W +0.35"], "dipole_D": 0.26, "symmetry_number": 2}, "BH3": {"spin": "singlet", "reacting_bonds": ["B–H 1.20 Å, order 0.98"], "charges_e": ["B +0.18"], "dipole_D": 0.0, "symmetry_number": 6}, "WH4Br": {"spin": "doublet", "reacting_bonds": ["W–H 1.68 Å, order 0.95"], "charges_e": ["W +0.39"], "dipole_D": 0.77, "symmetry_number": 1}, "BH2Br": {"spin": "singlet", "reacting_bonds": ["B–Br 1.89 Å, order 1.34"], "charges_e": ["B +0.15"], "dipole_D": 0.66, "symmetry_number": 2}}, "reaction_enthalpy_at_298_K_kJ_mol": {"ωB97M-V": 66.4, "PW6B95-D3(BJ)": 71.5, "PBE0-D3(BJ)": 66.8, "r²SCAN-D4": 68.3, "CCSD(T)": 73.8, "range": "7.4 kJ/mol, 11% of their mean size", "signs": "agree"}, "of_which_zero_point_kJ_mol": -0.4, "reaction_entropy_at_298_K_J_mol_K": 19.5, "ωB97M-V_reaction_free_energy_at_1_bar_kJ_mol": {"100 °C": 58.8, "200 °C": 56.5, "300 °C": 54.1, "400 °C": 51.6}, "paths": [{"whole_spin": "doublet", "tries": 64, "path": "The lowest found. A lower one may exist.", "stages": [{"repeated": "So it was repeated in ωB97X-V, which gave any structure and vibrations here.", "no_saddle_in_DFT": "On the potential the free reactants can fall together into the products' complex with no barrier. ωB97X-V single points at 23 places on that approach, from +3 to -78 kJ/mol over those molecules in their lowest spins (with the zero of the first run), rise by 5 kJ/mol, so there may be a barrier of up to about that, but a search from their top found no saddle of this reaction."}], "lowest_complexes_found": [{"what": "the reactants' complex", "enthalpy_over_the_free_reactants_at_298_K_kJ_mol": {"ωB97M-V": -152.6, "PW6B95-D3(BJ)": -166.8, "PBE0-D3(BJ)": -173.8, "r²SCAN-D4": -169.6, "range": "21.2 kJ/mol, 13% of their mean size", "signs": "agree"}, "entropy_at_298_K_J_mol_K": -147.7, "parting": ["W–Br 2.40 Å, order 1.17", "B–H 1.30 Å, order 0.57"], "forming": ["W–H 1.90 Å, order 0.38", "B–Br 3.77 Å, order 0.00"], "other_bonds_between_the_two": ["W–B 2.18 Å, order 0.62", "W–H 2.26 Å, order 0.13", "H–B 1.30 Å, order 0.57"], "charge_on_the_first_reactants_atoms_e": 0.07, "spin_on_them": 0.99}]}], "rates": {"no_saddle": "The methods enter only by the reaction's free energy, so their agreement says nothing of the rate's error.", "°C": [100, 200, 300, 400], "log10_rate_constant_cm3_per_molecule_and_s": {"ωB97M-V": [-17.8, -15.8, -14.4, -13.5], "PW6B95-D3(BJ)": [-18.5, -16.3, -14.9, -13.8], "PBE0-D3(BJ)": [-17.9, -15.8, -14.4, -13.5], "r²SCAN-D4": [-18.1, -16.0, -14.6, -13.6], "CCSD(T)": [-18.9, -16.6, -15.1, -14.0], "range": [1.1, 0.8, 0.7, 0.5]}, "ωB97M-V_log10_chance_per_collision": [-8.6, -6.6, -5.3, -4.4], "ωB97M-V_limited_at_300_°C_by": "the products' parting, so this is only a ceiling, and the need to line up can make the real rate far lower"}, "doubts": ["An open 5d shell has strong spin–orbit coupling, which is left out, and can move these energies by tens of kJ/mol.", "Some of these results are doubtful; see the notes after them."], "notes_on_the_results": {"doubts": ["A stage of the doublet path has no saddle in DFT, and its rate takes that stage to be no bottleneck.", "At 100 °C and 1 bar a complex's free energy in ωB97M-V is 97 kJ/mol under both the free reactants' and the products'. So once collisions have cooled it the pair can be held there, and the products may come far more slowly than this rate, which counts only free reactants."]}, "run_times": ["search over shapes, conformers and spins, with the learned potential OrbMol-v2, 4 runs (4 to 6 atoms): 12 to 19 s each on 4 vCPUs (AMD EPYC, Intel Xeon).", "ωB97X-D3(BJ) relaxations and vibrations, and single points in four functionals, in PySCF, 4 runs (6 atoms): 259 to 590 s each on 16 vCPUs (AMD EPYC).", "search for forms with the ligands in other places, with the learned potential OrbMol-v2, 2 runs (6 atoms): 25 to 27 s each on 4 vCPUs (AMD EPYC, Intel Xeon).", "ωB97X-D3(BJ) relaxations and vibrations, and single points in four functionals, in PySCF, 2 runs (4 atoms): 14 to 43 s each on 4 vCPUs (AMD EPYC).", "search for a reaction's path, with the learned potential OrbMol-v2 (10 atoms): 197 s on 16 vCPUs (AMD EPYC).", "ωB97X-D3(BJ) single points along a path, and a saddle search from its top, in PySCF (10 atoms): 3,733 s on 8 vCPUs (AMD EPYC).", "ωB97X-V single points along a path, and a saddle search from its top, in PySCF (10 atoms): 3,464 s on 32 vCPUs (Intel Xeon).", "ωB97X-D3(BJ) relaxation of a complex, its vibrations, and single points in four functionals, in PySCF (10 atoms): 527 s on 8 vCPUs (AMD EPYC).", "CCSD(T) in a triple-zeta basis, and MP2 in that and a quadruple-zeta one, in PySCF (6 atoms): 1,275 s on 16 vCPUs (AMD EPYC).", "CCSD(T) in a triple-zeta basis, and MP2 in that and a quadruple-zeta one, in PySCF, 2 runs (4 atoms): 5 to 48 s each on 4 vCPUs (AMD EPYC).", "CCSD(T) in a triple-zeta basis, and MP2 in that and a quadruple-zeta one, in PySCF (6 atoms): 270 s on 8 vCPUs (AMD EPYC)."]}